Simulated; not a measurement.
{"formula": "Pb2Gd2O7", "space_group": "Fd-3m", "property": "Bader charges", "method": {"name": "r²SCAN, with Bader's analysis of the density", "program": "our DFT code", "known_error": "In our tests on over 100 crystals, our DFT code's and VASP's mean charges of an element differed by 0.01 e in the median, and by about 0.3 e at most, in perchlorates, where our DFT code's match a calculation with all the electrons."}, "notes": ["Sites are numbered by element in the order of the structure's list, and are given only where an element's atoms differ by 0.05 e or more.", "A Bader charge is not an oxidation state: in a salt it's usually smaller, and in an alloy it also counts how the atoms share the space.", "Our own script averages the atoms' charges, and gives any maximum of the density on a bond between two like atoms of a non-metal or metalloid to those atoms.", "The values leave out spin–orbit coupling.", "The remaining notes are on the crystal's structure and ground state.", "The gap in r²SCAN is typically 20 to 30% too narrow, by our tests.", "r²SCAN can choose the wrong magnetic order, or give one to a crystal that really has none."], "structure": {"origin_choice": 2, "cell": {"a": 10.748}, "sites": [["Pb", "16c", 0, 0, 0], ["Gd", "16d", 0.5, 0.5, 0.5], ["O", "8b", 0.375, 0.375, 0.375], ["O", "48f", 0.3455, 0.125, 0.125]], "relaxed_in": "r²SCAN", "starting_structure": "a guess, made by putting other elements into another crystal's structure, and relaxing or resizing it with learned potentials"}, "values": {"mean_charges_e": {"Pb": 2.14, "Gd": 2.22, "O": -1.25}, "charges_of_unlike_sites_e": {"O1": -1.4, "O2": -1.22}, "mean_basin_volumes_Å3": {"Pb": 14.2, "Gd": 14.8, "O": 13.9}}, "ground_state": {"method": "r²SCAN", "program": "our DFT code", "energy_above_hull_meV_per_atom": 0, "magnetic_order": "antiferromagnetic"}, "run_times": {"this_property": ["Our DFT code, r²SCAN single point with Bader charges (22 atoms, 5×5×5 k-mesh, spin-polarised): 36 s on 16 vCPUs (Intel Xeon)."]}}